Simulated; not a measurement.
{"material": "I4/mmm VNi₃(001) on P2/c ScNbO₄(010)", "family": "metals on semiconductors and insulators", "design": {"substrate": "ScNbO4", "film": "VNi3", "fit": 1}, "method": "One abrupt interface between two stoichiometric slabs in vacuum, at 0 K, with the film strained to the substrate. Indices are on the axes of each space group's standard setting. Each crystal was relaxed beforehand in r²SCAN+rVV10 in VASP. The learned potential PET-MAD ranked its faces and endings, and with D3 chose the arrangement, and but for magnetic metals and some other magnets set the film's thinning and inner displacements and each slab's far face, which DFT holds as they are. r²SCAN+rVV10 in our DFT code (PAW, 480 eV, dipole correction) relaxed up to 6 Å on each side of the interface, and the same atoms of each slab alone, for up to three pairs of endings. The values are those of the pair with the highest work of separation less the cost of its two cuts, which is the potential's less what the bare slabs gain in DFT. Band edges are those of the unstrained bulk crystals in HSE06, plus any spin–orbit shift from r²SCAN in VASP, lined up by the atoms' potentials in each slab's middle, and followed to the interface along any field there.", "check_against_measurements": {"summary": "The barriers were compared with published measurements on 249 pairs, whatever face was measured and with a pair's two barriers related by its measured gap, and were 0.45 eV off for electrons and 0.53 for holes (root mean square), with the largest misses on wide gaps. Their differences between two substrates under one metal beat predicting none, though for electrons only narrowly without the gaps of over 5 eV, but those between two metals on one substrate didn't: they were 0.44 eV off against 0.38, though 70% of those measured at 0.2 eV or more had the right sign. The works were compared with those of 62 pairs, mostly from liquid drops on ceramics or glass and then raised by 28% (the median by which the solid metals' calculated surface energies exceed their liquids' measured surface tensions), and were 0.76 J/m² too high on average, most of all on nitrides, SiC and diamond, and their differences were worse than predicting none (1.04 against 0.54 J/m²). The dipole is unchecked. Where two metals' barriers were calculated to differ by 0.65 eV or more, the measured difference was typically a third of that, so a ranking of metals is the calculation's, and may not hold in real contacts. The 25 electron barriers that were calculated at 0.6 eV or less, with 1.5 eV or more for holes, were 0.5 eV too low on average. About a fifth of the library was added after this comparison: most of its magnets, ordered alloys and semimetals, every crystal of over 24 atoms, and those with Pr, Nd or a noble gas. Eleven electron barriers with those metals, seven of them Cr's, were then 0.77 eV off, or 0.43 without Cr on BN, which was 2.2 eV too low. Three more were stopped unfinished.", "properties": {"electron barrier": {"bar": "missed, with an error in a change of substrate of 0.63 eV, against a bar of 0.40 and 1.31 for predicting no change", "least_change_taken_as_resolved": "0.65 eV"}, "hole barrier": {"bar": "missed, with an error in a change of substrate of 0.80 eV, against a bar of 0.40 and 1.71 for predicting no change", "least_change_taken_as_resolved": "0.8 eV"}}, "failed": {"a barrier's change between two metals on one substrate": "an error of 0.44 eV, against a bar of 0.40 and 0.38 for predicting no change", "work of separation": "an error in a change of 1.04 J/m², against a bar of 0.45 and 0.54 for predicting no change"}}, "known_limit": "Against measurements of liquid metals on crystals with a gap, this method's works of separation did worse than predicting no change. They are those of ideal, clean faces, and can be many times the measured ones, above all on diamond, SiC and nitrides.", "warnings": ["Nothing tests how far the two crystals would react in time, or whether this interface could be grown. Other faces, endings or oxygen contents can give very different values."], "substrate": {"formula": "ScNbO4", "space_group": "P2/c", "lattice_lengths_A": [4.818, 5.673, 5.089], "face": "(010)", "cells_in_the_ending": 1, "outer_planes_before_relaxing": "O₂, Sc at 0.4 Å, Nb at 1.2 Å, O₂ at 1.6 Å", "on_the_relaxed_bare_face": "each element's outermost atom lies at a depth of 0.0 Å for O, 0.6 Å for Sc and 1.1 Å for Nb", "hse06_gap_eV": 5.14, "r2scan_rvv10_gap_without_spin_orbit_coupling_eV": 4.0, "spin_orbit_coupling_included": true, "bare_ionisation_energy_eV": 8.05, "bare_electron_affinity_eV": 2.91}, "film": {"formula": "VNi3", "space_group": "I4/mmm", "lattice_lengths_A": [3.484, 3.484, 7.109], "face": "(001)", "cells_in_the_ending": 1, "outer_planes_before_relaxing": "VNi, Ni₂ at 1.8 Å", "on_the_relaxed_bare_face": "each element's outermost atom lies at a depth of 0.0 Å for V and 0.1 Å for Ni", "note": "The lattice lengths are the unstrained crystal's, and the bare levels the strained film's.", "bare_work_function_eV": 4.85}, "fit": "2 cells of VNi₃(001) on 1 of ScNbO₄(010), with [1-10] along [100], in 24.5 Å² and 80 atoms; the film is strained by +3.5% and −2.4% in the plane and −0.4% along its normal", "values": {"electron_barrier_eV": 1.23, "hole_barrier_eV": 3.9, "work_of_separation_J_per_m2": 2.46, "shortest_distance_across_A": 1.85, "interface_dipole_eV": 0.7}, "standard_errors": {}, "definitions": {"electron_barrier_eV": "The substrate's conduction edge less the Fermi level.", "hole_barrier_eV": "The Fermi level less the substrate's valence edge.", "work_of_separation_J_per_m2": "The energy to part the interface into two relaxed slabs, with the film still strained.", "shortest_distance_across_A": "The shortest distance between an atom of the substrate and one of the film.", "interface_dipole_eV": "How far joining raises the film's levels against the substrate's, from where a common vacuum level puts them."}, "search": ["the learned potential PET-MAD, with D3's dispersion, relaxed 32 placings of 2 pairs of endings, and has a work of separation of 2.52 J/m² for this one", "ScNbO₄ ends, before relaxing and in one cell of its face, in O₂, Sc at 0.4 Å, Nb at 1.2 Å, O₂ at 1.6 Å", "VNi₃ ends, before relaxing and in one cell of its face, in VNi, Ni₂ at 1.8 Å"], "other_endings": ["in the same DFT with VNi₃ ending in Ni₂, VNi at 1.8 Å, which ranks 0.89 J/m² behind: electron barrier 0.99 eV, hole barrier 4.15 eV, dipole +0.68 eV and work of separation 1.56 J/m², with a bare work function of 4.58 eV for VNi₃ and Ni–O nearest across (its joined cell's furthest atom, of O, moved 0.15 Å)"], "bonding": "shortest distance across 1.85 Å (V–O, the film's atom first); contacts within 1.17 times their covalent radii and 0.7 Å of both atoms' shortest: V–O 8.2 per nm² at 1.85 Å, Ni–Nb 4.1 per nm² at 3.15 Å, Ni–Sc 4.1 per nm² at 3.17 Å", "structure": {"cell_A": [[4.818, 0.0, 0.0], [0.102, 5.088, 0.0], [0.0, 0.0, 50.4]], "symbols": "O O Sc Nb O O O O Nb Sc O O O O Sc Nb O O O O Nb Sc O O O O Sc Nb O O O O Nb Sc O O O O Sc Nb O O O O Nb Sc O O Ni Ni V Ni Ni Ni V Ni Ni Ni V Ni Ni Ni V Ni Ni Ni V Ni Ni Ni V Ni Ni Ni V Ni Ni Ni V Ni", "substrate_atoms": 48, "positions_from_the_learned_potential_A": [[1.34, 4.84, 7.5], [3.61, 2.81, 7.5], [4.84, 1.28, 8.15], [2.48, 3.82, 8.56], [1.36, 2.3, 9.14], [3.5, 0.25, 9.13], [3.54, 2.81, 10.27], [1.42, 4.83, 10.27], [2.44, 1.28, 10.78], [0.08, 3.82, 11.46], [3.68, 0.46, 11.91], [1.18, 2.09, 11.91], [1.23, 4.61, 13.16], [3.74, 3.02, 13.16], [0.03, 1.27, 13.55], [2.49, 3.82, 14.31], [1.4, 2.23, 14.76], [3.47, 0.31, 14.76], [3.52, 2.86, 15.95], [1.45, 4.78, 15.95], [2.43, 1.27, 16.39], [4.89, 3.82, 17.15], [3.69, 0.47, 17.55], [1.18, 2.07, 17.55], [1.23, 4.61, 18.83], [3.74, 3.02, 18.83], [0.03, 1.27, 19.23], [2.49, 3.82, 19.98], [1.4, 2.23, 20.43], [3.47, 0.31, 20.43], [3.52, 2.86, 21.62], [1.45, 4.78, 21.62], [2.43, 1.27, 22.07], [4.89, 3.82, 22.82], [3.69, 0.47, 23.22], [1.18, 2.07, 23.22], [1.24, 4.64, 24.46], [3.73, 2.99, 24.48], [0.03, 1.27, 24.87], [2.46, 3.8, 25.58], [1.27, 2.35, 26.18], [3.54, 0.23, 26.13], [3.49, 2.69, 27.19], [1.52, 4.82, 27.18], [2.59, 1.14, 27.85], [0.25, 3.57, 28.02], [3.81, 4.96, 28.76], [1.06, 1.9, 28.76], [2.33, 0.83, 42.9], [4.74, 0.83, 42.9], [1.2, 4.64, 41.26], [1.15, 2.1, 41.26], [4.74, 0.83, 39.48], [2.33, 0.83, 39.47], [1.15, 2.1, 37.73], [1.2, 4.64, 37.73], [2.33, 0.83, 35.96], [4.74, 0.83, 35.96], [1.2, 4.65, 34.2], [1.14, 2.1, 34.2], [4.74, 0.83, 32.42], [2.33, 0.83, 32.45], [1.19, 2.03, 30.6], [1.22, 4.55, 30.78], [4.79, 3.37, 42.9], [2.38, 3.37, 42.9], [3.56, 2.1, 41.26], [3.61, 4.64, 41.26], [2.38, 3.37, 39.48], [4.79, 3.37, 39.47], [3.61, 4.64, 37.73], [3.56, 2.1, 37.73], [4.79, 3.37, 35.96], [2.38, 3.37, 35.96], [3.56, 2.1, 34.21], [3.62, 4.65, 34.2], [2.38, 3.37, 32.48], [4.78, 3.37, 32.43], [3.6, 4.75, 30.59], [3.53, 2.18, 30.73]], "relaxed_positions_A": [[1.34, 4.84, 7.5], [3.61, 2.81, 7.5], [4.84, 1.28, 8.15], [2.48, 3.82, 8.56], [1.36, 2.3, 9.14], [3.5, 0.25, 9.13], [3.54, 2.81, 10.27], [1.42, 4.83, 10.27], [2.44, 1.28, 10.78], [0.08, 3.82, 11.46], [3.68, 0.46, 11.91], [1.18, 2.09, 11.91], [1.23, 4.61, 13.16], [3.74, 3.02, 13.16], [0.03, 1.27, 13.55], [2.49, 3.82, 14.31], [1.4, 2.23, 14.76], [3.47, 0.31, 14.76], [3.52, 2.86, 15.95], [1.45, 4.78, 15.95], [2.43, 1.27, 16.39], [4.89, 3.82, 17.15], [3.69, 0.47, 17.55], [1.18, 2.07, 17.55], [1.23, 4.61, 18.83], [3.74, 3.02, 18.83], [0.03, 1.27, 19.23], [2.49, 3.82, 19.98], [1.4, 2.23, 20.43], [3.47, 0.31, 20.43], [3.52, 2.86, 21.62], [1.45, 4.78, 21.62], [2.43, 1.27, 22.07], [4.89, 3.82, 22.82], [3.69, 0.47, 23.22], [1.18, 2.07, 23.22], [1.26, 4.66, 24.44], [3.72, 2.98, 24.46], [0.02, 1.27, 24.91], [2.47, 3.81, 25.59], [1.21, 2.42, 26.16], [3.58, 0.18, 26.14], [3.44, 2.67, 27.21], [1.52, 4.85, 27.18], [2.6, 1.11, 27.92], [0.25, 3.55, 27.97], [3.87, 4.94, 28.76], [1.04, 1.93, 28.76], [2.36, 0.83, 42.9], [4.77, 0.83, 42.9], [1.23, 4.65, 41.26], [1.18, 2.11, 41.26], [4.77, 0.83, 39.48], [2.36, 0.83, 39.47], [1.18, 2.11, 37.73], [1.23, 4.65, 37.73], [2.36, 0.83, 35.96], [4.76, 0.83, 35.96], [1.22, 4.65, 34.2], [1.16, 2.11, 34.19], [4.76, 0.84, 32.41], [2.36, 0.83, 32.47], [1.22, 2.03, 30.6], [1.27, 4.58, 30.78], [4.82, 3.38, 42.9], [2.41, 3.38, 42.9], [3.59, 2.11, 41.26], [3.64, 4.65, 41.26], [2.41, 3.38, 39.48], [4.82, 3.38, 39.47], [3.64, 4.65, 37.73], [3.59, 2.11, 37.73], [4.82, 3.38, 35.96], [2.41, 3.38, 35.96], [3.59, 2.1, 34.21], [3.65, 4.64, 34.2], [2.41, 3.37, 32.48], [4.81, 3.37, 32.4], [3.62, 4.77, 30.59], [3.54, 2.17, 30.73]], "largest_force_eV_per_A": 0.014}, "run_times": ["structure search with the learned potential PET-MAD and D3 (80 atoms): 163 s on 16 vCPUs (AMD EPYC).", "r²SCAN+rVV10 potentials and edges of a bulk crystal in our DFT code (12 atoms): 5 s on 16 vCPUs (AMD EPYC).", "HSE06 band edges of a bulk crystal in our DFT code (12 atoms): 7 s on 16 vCPUs (AMD EPYC).", "r²SCAN+rVV10 relaxation of a slab in our DFT code, 5 runs (32 to 80 atoms): 24 to 227 s each on 16 vCPUs (AMD EPYC, Intel Xeon).", "r²SCAN+rVV10 single point of a slab in our DFT code, 5 runs (32 to 80 atoms): 32 to 265 s each on 16 vCPUs (AMD EPYC, Intel Xeon)."]}